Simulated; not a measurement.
{"material": "Fm-3m Al(110) on R-3c AlF₃(10-14)", "family": "metals on semiconductors and insulators", "design": {"substrate": "AlF3", "film": "Al", "fit": 1}, "method": "One abrupt interface between two stoichiometric slabs in vacuum, at 0 K, with the film strained to the substrate. Indices are on the axes of each space group's standard setting. Each crystal was relaxed beforehand in r²SCAN+rVV10 in VASP. The learned potential PET-MAD ranked its faces and endings, and with D3 chose the arrangement, and but for magnetic metals and some other magnets set the film's thinning and inner displacements and each slab's far face, which DFT holds as they are. r²SCAN+rVV10 in our DFT code (PAW, 480 eV, dipole correction) relaxed up to 6 Å on each side of the interface, and the same atoms of each slab alone, for up to three pairs of endings. The values are those of the pair with the highest work of separation less the cost of its two cuts, which is the potential's less what the bare slabs gain in DFT. Band edges are those of the unstrained bulk crystals in HSE06, plus any spin–orbit shift from r²SCAN in VASP, lined up by the atoms' potentials in each slab's middle, and followed to the interface along any field there.", "check_against_measurements": {"summary": "The barriers were compared with published measurements on 249 pairs, whatever face was measured and with a pair's two barriers related by its measured gap, and were 0.45 eV off for electrons and 0.53 for holes (root mean square), with the largest misses on wide gaps. Their differences between two substrates under one metal beat predicting none, though for electrons only narrowly without the gaps of over 5 eV, but those between two metals on one substrate didn't: they were 0.44 eV off against 0.38, though 70% of those measured at 0.2 eV or more had the right sign. The works were compared with those of 62 pairs, mostly from liquid drops on ceramics or glass and then raised by 28% (the median by which the solid metals' calculated surface energies exceed their liquids' measured surface tensions), and were 0.76 J/m² too high on average, most of all on nitrides, SiC and diamond, and their differences were worse than predicting none (1.04 against 0.54 J/m²). The dipole is unchecked. Where two metals' barriers were calculated to differ by 0.65 eV or more, the measured difference was typically a third of that, so a ranking of metals is the calculation's, and may not hold in real contacts. The 25 electron barriers that were calculated at 0.6 eV or less, with 1.5 eV or more for holes, were 0.5 eV too low on average. About a fifth of the library was added after this comparison: most of its magnets, ordered alloys and semimetals, every crystal of over 24 atoms, and those with Pr, Nd or a noble gas. Eleven electron barriers with those metals, seven of them Cr's, were then 0.77 eV off, or 0.43 without Cr on BN, which was 2.2 eV too low. Three more were stopped unfinished.", "properties": {"electron barrier": {"bar": "missed, with an error in a change of substrate of 0.63 eV, against a bar of 0.40 and 1.31 for predicting no change", "least_change_taken_as_resolved": "0.65 eV"}, "hole barrier": {"bar": "missed, with an error in a change of substrate of 0.80 eV, against a bar of 0.40 and 1.71 for predicting no change", "least_change_taken_as_resolved": "0.8 eV"}}, "failed": {"a barrier's change between two metals on one substrate": "an error of 0.44 eV, against a bar of 0.40 and 0.38 for predicting no change", "work of separation": "an error in a change of 1.04 J/m², against a bar of 0.45 and 0.54 for predicting no change"}}, "known_limit": "Against measurements of liquid metals on crystals with a gap, this method's works of separation did worse than predicting no change. They are those of ideal, clean faces, and can be many times the measured ones, above all on diamond, SiC and nitrides. Our DFT code often warns that a k-mesh, which is shifted off Γ, lacks the crystal's symmetry. For 107 bulk crystals with that warning, the HSE06 gaps were within 0.1 eV of VASP's. Its effect on the slabs is untested.", "warnings": ["Nothing tests how far the two crystals would react in time, or whether this interface could be grown. Other faces, endings or oxygen contents can give very different values."], "substrate": {"formula": "AlF3", "space_group": "R-3c", "lattice_lengths_A": [4.795, 4.795, 12.48], "face": "(10-14)", "cells_in_the_ending": 1, "outer_planes_before_relaxing": "F₂, Al₂F₂ at 1.0 Å, F₂ at 2.0 Å, F₂ at 2.5 Å", "on_the_relaxed_bare_face": "each element's outermost atom lies at a depth of 0.0 Å for F and 1.5 Å for Al", "hse06_gap_eV": 10.75, "r2scan_rvv10_gap_without_spin_orbit_coupling_eV": 9.22, "spin_orbit_coupling_included": false, "bare_ionisation_energy_eV": 14.09, "bare_electron_affinity_eV": 3.34}, "film": {"formula": "Al", "space_group": "Fm-3m", "lattice_lengths_A": [3.978, 3.978, 3.978], "face": "(110)", "cells_in_the_ending": 1, "outer_planes_before_relaxing": "Al, Al at 1.4 Å, Al at 2.8 Å", "note": "The lattice lengths are the unstrained crystal's, and the bare levels the strained film's.", "bare_work_function_eV": 4.18}, "fit": "3 cells of Al(110) on 1 of AlF₃(10-14), with [1-1-2] along [1-210], in 33.2 Å² and 91 atoms; the film is strained by +0.5% and −1.6% in the plane and +0.8% along its normal", "values": {"electron_barrier_eV": 2.75, "hole_barrier_eV": 8.0, "work_of_separation_J_per_m2": 0.59, "shortest_distance_across_A": 1.87, "interface_dipole_eV": -1.91}, "standard_errors": {}, "definitions": {"electron_barrier_eV": "The substrate's conduction edge less the Fermi level.", "hole_barrier_eV": "The Fermi level less the substrate's valence edge.", "work_of_separation_J_per_m2": "The energy to part the interface into two relaxed slabs, with the film still strained.", "shortest_distance_across_A": "The shortest distance between an atom of the substrate and one of the film.", "interface_dipole_eV": "How far joining raises the film's levels against the substrate's, from where a common vacuum level puts them."}, "search": ["the learned potential PET-MAD, with D3's dispersion, relaxed 32 placings of 3 pairs of endings, and has a work of separation of 0.81 J/m² for this one", "AlF₃ ends, before relaxing and in one cell of its face, in F₂, Al₂F₂ at 1.0 Å, F₂ at 2.0 Å, F₂ at 2.5 Å"], "other_endings": ["in the same DFT with AlF₃ ending in F, F at 0.5 Å, Al₂F₂ at 1.5 Å, F₂ at 2.5 Å (the cut goes through a plane of F₂, and leaves it partly filled, with F), which ranks 0.19 J/m² behind: electron barrier 2.58 eV, hole barrier 8.17 eV, dipole −1.75 eV and work of separation 0.40 J/m², with a bare ionisation energy of 14.10 eV for AlF₃ and Al–F nearest across (its joined cell's furthest atom, of F, moved 0.71 Å; less sure, for a rearranged bare slab)", "in the same DFT with AlF₃ ending in F₂, Al₂F₂ at 1.5 Å, F₂ at 2.5 Å, F₂ at 3.0 Å, which ranks 0.19 J/m² behind: electron barrier 2.59 eV, hole barrier 8.15 eV, dipole −1.76 eV and work of separation 0.40 J/m², with a bare ionisation energy of 14.10 eV for AlF₃ and Al–F nearest across (its joined cell's furthest atom, of F, moved 2.28 Å; less sure, for a rearranged joined cell and a rearranged bare slab)"], "bonding": "shortest distance across 1.87 Å (Al–F, the film's atom first); contacts within 1.17 times their covalent radii and 0.7 Å of both atoms' shortest: Al–F 6.0 per nm² at 1.87 Å, Al–Al 3.0 per nm² at 2.72 Å", "structure": {"cell_A": [[4.795, 0.0, 0.0], [0.0, 6.925, 0.0], [0.0, 0.0, 46.08]], "symbols": "F F Al Al F F F F F F Al Al F F F F F F Al Al F F F F F F Al Al F F F F F F Al Al F F F F F F Al Al F F F F F F Al Al F F F F F F Al Al F F F F Al Al Al Al Al Al Al Al Al Al Al Al Al Al Al Al Al Al Al Al Al Al Al Al Al Al Al", "substrate_atoms": 64, "positions_from_the_learned_potential_A": [[3.12, 4.71, 6.64], [1.64, 1.26, 6.66], [2.35, 1.04, 8.13], [2.44, 4.5, 8.13], [2.9, 2.76, 8.23], [1.91, 6.22, 8.23], [0.92, 4.08, 8.99], [3.87, 0.62, 8.99], [1.4, 1.33, 9.6], [3.39, 4.8, 9.59], [0.02, 4.33, 10.56], [4.77, 0.87, 10.56], [0.5, 6.07, 10.58], [4.29, 2.61, 10.58], [3.32, 0.45, 11.52], [1.47, 3.91, 11.53], [3.86, 4.59, 12.07], [0.93, 1.13, 12.08], [2.4, 0.71, 13.05], [2.4, 4.18, 13.05], [2.88, 2.44, 13.05], [1.91, 5.91, 13.05], [0.96, 3.77, 14.05], [3.84, 0.31, 14.05], [1.44, 0.98, 14.55], [3.35, 4.44, 14.55], [4.8, 4.03, 15.55], [4.8, 0.57, 15.55], [0.48, 5.76, 15.55], [4.31, 2.3, 15.55], [3.35, 0.16, 16.54], [1.44, 3.63, 16.54], [3.84, 4.3, 17.05], [0.96, 0.83, 17.05], [2.4, 0.43, 18.04], [2.4, 3.89, 18.04], [2.88, 2.16, 18.04], [1.91, 5.62, 18.04], [0.96, 3.48, 19.04], [3.84, 0.02, 19.04], [1.44, 0.69, 19.54], [3.35, 4.15, 19.54], [4.8, 3.75, 20.54], [4.8, 0.29, 20.54], [0.48, 5.48, 20.54], [4.31, 2.02, 20.54], [3.35, 6.79, 21.58], [1.49, 3.33, 21.48], [3.89, 4.02, 22.08], [0.94, 0.55, 22.08], [2.36, 0.13, 23.07], [2.42, 3.59, 22.97], [2.9, 1.86, 23.07], [1.89, 5.3, 23.08], [0.93, 3.09, 23.87], [3.79, 6.64, 24.1], [1.37, 0.38, 24.62], [3.31, 3.85, 24.58], [0.05, 3.37, 25.32], [4.7, 6.85, 25.65], [0.46, 5.08, 25.57], [4.14, 1.76, 25.59], [3.18, 6.06, 26.45], [1.43, 3.0, 26.39], [3.49, 5.31, 39.44], [1.1, 5.31, 38.1], [1.9, 3.01, 36.63], [1.1, 5.32, 35.25], [3.5, 5.32, 33.8], [1.09, 5.32, 32.39], [3.48, 5.31, 31.01], [1.06, 5.29, 29.55], [3.38, 5.43, 28.18], [0.3, 0.69, 39.44], [2.7, 0.69, 38.1], [3.5, 5.32, 36.63], [2.7, 0.7, 35.25], [0.3, 0.7, 33.8], [2.71, 0.7, 32.38], [0.32, 0.71, 30.99], [2.76, 0.75, 29.56], [0.44, 0.64, 28.23], [1.9, 3.0, 39.44], [4.29, 3.0, 38.1], [0.3, 0.7, 36.63], [4.3, 3.01, 35.25], [1.9, 3.01, 33.8], [4.29, 3.01, 32.38], [1.9, 3.02, 31.02], [4.28, 3.04, 29.43], [1.87, 3.04, 28.2]], "relaxed_positions_A": [[3.12, 4.71, 6.64], [1.64, 1.26, 6.66], [2.35, 1.04, 8.13], [2.44, 4.5, 8.13], [2.9, 2.76, 8.23], [1.91, 6.22, 8.23], [0.92, 4.08, 8.99], [3.87, 0.62, 8.99], [1.4, 1.33, 9.6], [3.39, 4.8, 9.59], [0.02, 4.33, 10.56], [4.77, 0.87, 10.56], [0.5, 6.07, 10.58], [4.29, 2.61, 10.58], [3.32, 0.45, 11.52], [1.47, 3.91, 11.53], [3.86, 4.59, 12.07], [0.93, 1.13, 12.08], [2.4, 0.71, 13.05], [2.4, 4.18, 13.05], [2.88, 2.44, 13.05], [1.91, 5.91, 13.05], [0.96, 3.77, 14.05], [3.84, 0.31, 14.05], [1.44, 0.98, 14.55], [3.35, 4.44, 14.55], [4.8, 4.03, 15.55], [4.8, 0.57, 15.55], [0.48, 5.76, 15.55], [4.31, 2.3, 15.55], [3.35, 0.16, 16.54], [1.44, 3.63, 16.54], [3.84, 4.3, 17.05], [0.96, 0.83, 17.05], [2.4, 0.43, 18.04], [2.4, 3.89, 18.04], [2.88, 2.16, 18.04], [1.91, 5.62, 18.04], [0.96, 3.48, 19.04], [3.84, 0.02, 19.04], [1.44, 0.69, 19.54], [3.35, 4.15, 19.54], [4.8, 3.75, 20.54], [4.8, 0.29, 20.54], [0.48, 5.48, 20.54], [4.31, 2.02, 20.54], [3.35, 6.81, 21.56], [1.48, 3.34, 21.48], [3.86, 4.02, 22.05], [0.95, 0.55, 22.05], [2.37, 0.14, 23.08], [2.4, 3.6, 22.99], [2.88, 1.88, 23.04], [1.9, 5.32, 23.04], [0.91, 3.13, 23.89], [3.81, 6.67, 24.06], [1.38, 0.4, 24.58], [3.31, 3.87, 24.55], [0.02, 3.4, 25.37], [4.71, 6.88, 25.64], [0.48, 5.12, 25.49], [4.16, 1.76, 25.54], [3.21, 6.11, 26.41], [1.42, 3.02, 26.38], [3.67, 5.26, 39.37], [1.27, 5.26, 38.04], [2.07, 2.96, 36.56], [1.27, 5.27, 35.18], [3.67, 5.27, 33.74], [1.27, 5.27, 32.31], [3.64, 5.27, 30.92], [1.22, 5.24, 29.52], [3.51, 5.34, 28.09], [0.47, 0.64, 39.37], [2.87, 0.64, 38.04], [3.67, 5.27, 36.56], [2.87, 0.65, 35.18], [0.47, 0.65, 33.74], [2.88, 0.65, 32.31], [0.48, 0.66, 30.93], [2.89, 0.71, 29.52], [0.59, 0.6, 28.19], [2.07, 2.95, 39.37], [4.47, 2.95, 38.04], [0.48, 0.65, 36.56], [4.47, 2.96, 35.18], [2.07, 2.96, 33.74], [4.47, 2.96, 32.31], [2.07, 2.98, 30.93], [4.46, 2.98, 29.46], [2.06, 3.01, 28.13]], "largest_force_eV_per_A": 0.063}, "run_times": ["structure search with the learned potential PET-MAD and D3 (91 atoms): 459 s on 16 vCPUs (AMD EPYC).", "r²SCAN+rVV10 potentials and edges of a bulk crystal in our DFT code (8 atoms): 9 s on 16 vCPUs (AMD EPYC).", "HSE06 band edges of a bulk crystal in our DFT code (8 atoms): 10 s on 16 vCPUs (Intel Xeon).", "r²SCAN+rVV10 relaxation of a slab in our DFT code, 7 runs (27 to 91 atoms): 59 to 666 s each on 16 vCPUs (AMD EPYC, Intel Xeon).", "r²SCAN+rVV10 single point of a slab in our DFT code, 7 runs (27 to 91 atoms): 22 to 128 s each on 16 vCPUs (AMD EPYC)."]}